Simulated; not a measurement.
{"material": "I-4 Zr₃Te(100) on Pm-3m SrZrO₃(100)", "family": "metals on semiconductors and insulators", "design": {"substrate": "SrZrO3 Pm-3m", "film": "Zr3Te", "fit": 1}, "method": "One abrupt interface between two stoichiometric slabs in vacuum, at 0 K, with the film strained to the substrate. Indices are on the axes of each space group's standard setting. Each crystal was relaxed beforehand in r²SCAN+rVV10 in VASP. The learned potential PET-MAD ranked its faces and endings, and with D3 chose the arrangement, and but for magnetic metals and some other magnets set the film's thinning and inner displacements and each slab's far face, which DFT holds as they are. r²SCAN+rVV10 in our DFT code (PAW, 480 eV, dipole correction) relaxed up to 6 Å on each side of the interface, and the same atoms of each slab alone, for up to three pairs of endings. The values are those of the pair with the highest work of separation less the cost of its two cuts, which is the potential's less what the bare slabs gain in DFT. Band edges are those of the unstrained bulk crystals in HSE06, plus any spin–orbit shift from r²SCAN in VASP, lined up by the atoms' potentials in each slab's middle, and followed to the interface along any field there.", "check_against_measurements": {"summary": "The barriers were compared with published measurements on 249 pairs, whatever face was measured and with a pair's two barriers related by its measured gap, and were 0.45 eV off for electrons and 0.53 for holes (root mean square), with the largest misses on wide gaps. Their differences between two substrates under one metal beat predicting none, though for electrons only narrowly without the gaps of over 5 eV, but those between two metals on one substrate didn't: they were 0.44 eV off against 0.38, though 70% of those measured at 0.2 eV or more had the right sign. The works were compared with those of 62 pairs, mostly from liquid drops on ceramics or glass and then raised by 28% (the median by which the solid metals' calculated surface energies exceed their liquids' measured surface tensions), and were 0.76 J/m² too high on average, most of all on nitrides, SiC and diamond, and their differences were worse than predicting none (1.04 against 0.54 J/m²). The dipole is unchecked. Where two metals' barriers were calculated to differ by 0.65 eV or more, the measured difference was typically a third of that, so a ranking of metals is the calculation's, and may not hold in real contacts. The 25 electron barriers that were calculated at 0.6 eV or less, with 1.5 eV or more for holes, were 0.5 eV too low on average. About a fifth of the library was added after this comparison: most of its magnets, ordered alloys and semimetals, every crystal of over 24 atoms, and those with Pr, Nd or a noble gas. Eleven electron barriers with those metals, seven of them Cr's, were then 0.77 eV off, or 0.43 without Cr on BN, which was 2.2 eV too low. Three more were stopped unfinished.", "properties": {"electron barrier": {"bar": "missed, with an error in a change of substrate of 0.63 eV, against a bar of 0.40 and 1.31 for predicting no change", "least_change_taken_as_resolved": "0.65 eV"}, "hole barrier": {"bar": "missed, with an error in a change of substrate of 0.80 eV, against a bar of 0.40 and 1.71 for predicting no change", "least_change_taken_as_resolved": "0.8 eV"}}, "failed": {"a barrier's change between two metals on one substrate": "an error of 0.44 eV, against a bar of 0.40 and 0.38 for predicting no change", "work of separation": "an error in a change of 1.04 J/m², against a bar of 0.45 and 0.54 for predicting no change"}}, "known_limit": "Against measurements of liquid metals on crystals with a gap, this method's works of separation did worse than predicting no change. They are those of ideal, clean faces, and can be many times the measured ones, above all on diamond, SiC and nitrides.", "warnings": ["Nothing tests how far the two crystals would react in time, or whether this interface could be grown. Other faces, endings or oxygen contents can give very different values."], "substrate": {"formula": "SrZrO3", "space_group": "Pm-3m", "lattice_lengths_A": [4.14, 4.14, 4.14], "face": "(100)", "cells_in_the_ending": 1, "outer_planes_before_relaxing": "ZrO₂, SrO at 2.1 Å", "on_the_relaxed_bare_face": "each element's outermost atom lies at a depth of 0.0 Å for O, 0.3 Å for Zr and 2.1 Å for Sr", "hse06_gap_eV": 4.85, "r2scan_rvv10_gap_without_spin_orbit_coupling_eV": 3.9, "spin_orbit_coupling_included": true, "bare_ionisation_energy_eV": 5.9, "bare_electron_affinity_eV": 1.05}, "film": {"formula": "Zr3Te", "space_group": "I-4", "lattice_lengths_A": [11.365, 11.365, 5.649], "face": "(100)", "cells_in_the_ending": 1, "outer_planes_before_relaxing": "Zr₂, ZrTe at 0.9 Å, ZrTe at 1.5 Å, Zr₂ at 2.2 Å", "on_the_relaxed_bare_face": "each element's outermost atom lies at a depth of 0.0 Å for Zr and 0.2 Å for Te", "note": "The lattice lengths are the unstrained crystal's, and the bare levels the strained film's.", "bare_work_function_eV": 3.27}, "fit": "1 cell of Zr₃Te(100) on 4 of SrZrO₃(100), with [001] along [011], in 68.6 Å² and 148 atoms; the film is strained by +3.6% and +3.0% in the plane and −3.0% along its normal", "values": {"electron_barrier_eV": 0.79, "hole_barrier_eV": 4.06, "work_of_separation_J_per_m2": 2.22, "shortest_distance_across_A": 2.19, "interface_dipole_eV": 1.42}, "standard_errors": {}, "definitions": {"electron_barrier_eV": "The substrate's conduction edge less the Fermi level.", "hole_barrier_eV": "The Fermi level less the substrate's valence edge.", "work_of_separation_J_per_m2": "The energy to part the interface into two relaxed slabs, with the film still strained.", "shortest_distance_across_A": "The shortest distance between an atom of the substrate and one of the film.", "interface_dipole_eV": "How far joining raises the film's levels against the substrate's, from where a common vacuum level puts them."}, "search": ["the learned potential PET-MAD, with D3's dispersion, relaxed 48 placings of 6 pairs of endings, and has a work of separation of 2.28 J/m² for this one", "SrZrO₃ ends, before relaxing and in one cell of its face, in ZrO₂, SrO at 2.1 Å", "Zr₃Te ends, before relaxing and in one cell of its face, in Zr₂, ZrTe at 0.9 Å, ZrTe at 1.5 Å, Zr₂ at 2.2 Å"], "other_endings": ["in the same DFT with Zr₃Te ending in Zr, ZrTe at 0.7 Å, Zr at 0.9 Å, ZrTe at 1.6 Å, which ranks 0.37 J/m² behind: electron barrier 0.90 eV, hole barrier 3.95 eV, dipole +1.26 eV and work of separation 1.85 J/m², with a bare work function of 3.22 eV for Zr₃Te and Zr–O nearest across (its joined cell's furthest atom, of O, moved 0.90 Å)", "in the same DFT with SrZrO₃ ending in SrO, ZrO₂ at 2.1 Å, which ranks 0.46 J/m² behind: electron barrier 0.54 eV, hole barrier 4.31 eV, dipole +2.48 eV and work of separation 1.73 J/m², with a bare ionisation energy of 5.09 eV for SrZrO₃ and Zr–O nearest across (its joined cell's furthest atom, of O, moved 0.53 Å)"], "bonding": "shortest distance across 2.19 Å (Zr–O, the film's atom first); contacts within 1.17 times their covalent radii and 0.7 Å of both atoms' shortest: Zr–O 14.6 per nm² at 2.19–2.59 Å, Zr–Zr 5.8 per nm² at 2.95–3.63 Å, Te–Zr 5.8 per nm² at 3.02–3.61 Å", "structure": {"cell_A": [[4.14, 4.14, 0.0], [-8.28, 8.28, 0.0], [0.0, 0.0, 50.4]], "symbols": "Sr O Zr O O Sr O Zr O O Sr O Zr O O Sr O Zr O O Sr O Zr O O Sr O Zr O O Sr O Zr O O Sr O Zr O O Sr O Zr O O Sr O Zr O O Sr O Zr O O Sr O Zr O O Sr O Zr O O Sr O Zr O O Sr O Zr O O Sr O Zr O O Sr O Zr O O Sr O Zr O O Sr O Zr O O Sr O Zr O O Zr Zr Te Zr Zr Te Zr Zr Zr Zr Te Zr Zr Te Zr Zr Zr Zr Te Zr Zr Te Zr Zr Zr Zr Te Zr Zr Te Zr Zr Zr Zr Te Zr Zr Te Zr Zr Zr Zr Te Zr Zr Te Zr Zr", "substrate_atoms": 100, "positions_from_the_learned_potential_A": [[-4.13, 4.15, 7.66], [-2.09, 6.19, 7.35], [-2.07, 6.21, 9.38], [-4.14, 6.2, 9.43], [-2.07, 4.14, 9.43], [-0.0, 8.28, 11.57], [-2.07, 6.21, 11.51], [-2.07, 6.21, 13.56], [-4.14, 6.21, 13.56], [-2.07, 4.14, 13.56], [-4.14, 4.14, 15.63], [-2.07, 6.21, 15.63], [-2.07, 6.21, 17.7], [-4.14, 6.21, 17.7], [-2.07, 4.14, 17.7], [-4.14, 4.14, 19.77], [-2.07, 6.21, 19.77], [-2.04, 6.22, 21.8], [-4.11, 6.6, 21.93], [-2.42, 4.14, 21.93], [0.02, 8.22, 23.75], [-1.62, 6.39, 23.87], [-2.11, 6.06, 25.81], [-4.06, 6.04, 25.17], [-1.77, 4.09, 25.5], [-4.13, 8.29, 7.66], [-2.09, 10.33, 7.35], [-2.07, 10.35, 9.38], [-4.14, 10.34, 9.43], [-2.07, 8.28, 9.43], [-4.14, 8.28, 11.57], [-2.07, 10.35, 11.51], [-2.07, 10.35, 13.56], [-4.14, 10.35, 13.56], [-2.07, 8.28, 13.56], [-4.14, 8.28, 15.63], [-2.07, 10.35, 15.63], [-2.07, 10.35, 17.7], [-4.14, 10.35, 17.7], [-2.07, 8.28, 17.7], [-4.14, 8.28, 19.77], [-2.07, 10.35, 19.77], [-6.2, 6.21, 21.84], [-4.16, 9.93, 21.81], [-1.64, 8.29, 21.78], [-4.01, 8.32, 23.85], [-2.32, 10.28, 23.91], [-5.98, 6.29, 25.95], [-4.13, 10.71, 25.95], [-2.29, 8.29, 26.08], [-8.27, 8.29, 7.66], [2.05, 2.05, 7.35], [-6.21, 10.35, 9.38], [-0.0, 2.06, 9.43], [-6.21, 8.28, 9.43], [-4.14, 12.42, 11.57], [-6.21, 10.35, 11.51], [2.07, 2.07, 13.56], [0.0, 2.07, 13.56], [-6.21, 8.28, 13.56], [0.0, 0.0, 15.63], [2.07, 2.07, 15.63], [2.07, 2.07, 17.7], [0.0, 2.07, 17.7], [-6.21, 8.28, 17.7], [0.0, 0.0, 19.77], [2.07, 2.07, 19.77], [-6.22, 10.34, 21.82], [-0.01, 2.48, 21.85], [-6.62, 8.28, 21.88], [-4.16, 12.21, 23.82], [2.04, 2.33, 23.94], [1.83, 2.1, 26.0], [-0.07, 1.36, 25.79], [-5.63, 8.38, 25.73], [0.01, 4.15, 7.66], [2.05, 6.19, 7.35], [2.07, 6.21, 9.38], [-0.0, 6.2, 9.43], [2.07, 4.14, 9.43], [-0.0, 4.14, 11.57], [2.07, 6.21, 11.51], [2.07, 6.21, 13.56], [0.0, 6.21, 13.56], [2.07, 4.14, 13.56], [0.0, 4.14, 15.63], [2.07, 6.21, 15.63], [2.07, 6.21, 17.7], [0.0, 6.21, 17.7], [2.07, 4.14, 17.7], [0.0, 4.14, 19.77], [2.07, 6.21, 19.77], [2.08, 6.17, 21.8], [0.02, 5.78, 21.68], [2.51, 4.13, 21.77], [0.02, 4.19, 23.7], [1.78, 5.97, 23.93], [-2.08, 2.14, 25.93], [-0.02, 6.43, 26.54], [1.8, 4.15, 26.4], [-3.98, 10.19, 43.05], [-1.2, 9.32, 42.62], [-6.12, 8.14, 42.84], [0.69, 3.67, 42.34], [3.56, 4.58, 41.67], [-0.71, 6.42, 41.95], [-3.54, 7.69, 41.41], [-2.62, 4.24, 40.94], [-5.84, 10.24, 40.51], [-2.47, 10.57, 40.29], [-0.37, 2.61, 39.8], [1.12, 5.25, 39.76], [-1.2, 7.67, 39.19], [-3.81, 6.12, 38.99], [-4.29, 12.2, 38.5], [-4.43, 8.92, 38.22], [-2.15, 4.0, 37.87], [1.24, 3.07, 37.35], [0.07, 5.92, 37.1], [-1.78, 10.02, 37.04], [-2.7, 6.77, 36.29], [-6.75, 8.67, 36.23], [-1.37, 1.5, 35.98], [-4.52, 10.59, 35.46], [-3.78, 4.09, 35.07], [-0.51, 4.24, 34.8], [-2.41, 8.84, 34.27], [-5.04, 7.36, 34.19], [0.84, 1.45, 33.61], [2.36, 4.08, 33.54], [-2.22, 5.98, 33.01], [-2.39, 2.73, 32.74], [-4.2, 10.27, 32.39], [-4.95, 5.1, 31.85], [-6.13, 8.06, 31.63], [0.28, 3.77, 31.47], [3.46, 4.68, 30.75], [-0.5, 6.54, 30.69], [-3.4, 7.78, 30.57], [-2.45, 4.29, 29.97], [-5.88, 10.24, 29.57], [-2.62, 10.54, 29.42], [-0.51, 2.59, 28.7], [1.0, 5.13, 28.49], [-1.15, 7.75, 28.14], [-3.87, 6.12, 28.28], [3.87, 3.9, 27.53], [-4.18, 8.89, 27.4]], "relaxed_positions_A": [[-4.13, 4.15, 7.66], [-2.09, 6.19, 7.35], [-2.07, 6.21, 9.38], [-4.14, 6.2, 9.43], [-2.07, 4.14, 9.43], [0.0, 8.28, 11.57], [-2.07, 6.21, 11.51], [-2.07, 6.21, 13.56], [-4.14, 6.21, 13.56], [-2.07, 4.14, 13.56], [-4.14, 4.14, 15.63], [-2.07, 6.21, 15.63], [-2.07, 6.21, 17.7], [-4.14, 6.21, 17.7], [-2.07, 4.14, 17.7], [-4.14, 4.14, 19.77], [-2.07, 6.21, 19.77], [-2.04, 6.22, 21.82], [-4.11, 6.6, 21.9], [-2.42, 4.14, 21.93], [0.02, 8.21, 23.8], [-1.62, 6.4, 23.87], [-2.14, 6.07, 25.83], [-4.07, 6.07, 25.15], [-1.84, 4.09, 25.45], [-4.13, 8.29, 7.66], [-2.09, 10.33, 7.35], [-2.07, 10.35, 9.38], [-4.14, 10.34, 9.43], [-2.07, 8.28, 9.43], [-4.14, 8.28, 11.57], [-2.07, 10.35, 11.51], [-2.07, 10.35, 13.56], [-4.14, 10.35, 13.56], [-2.07, 8.28, 13.56], [-4.14, 8.28, 15.63], [-2.07, 10.35, 15.63], [-2.07, 10.35, 17.7], [-4.14, 10.35, 17.7], [-2.07, 8.28, 17.7], [-4.14, 8.28, 19.77], [-2.07, 10.35, 19.77], [-6.2, 6.21, 21.86], [-4.16, 9.93, 21.78], [-1.64, 8.29, 21.76], [-4.0, 8.32, 23.86], [-2.33, 10.28, 23.9], [-5.99, 6.31, 25.98], [-4.12, 10.71, 25.94], [-2.28, 8.3, 26.08], [-8.27, 8.29, 7.66], [2.05, 2.05, 7.35], [-6.21, 10.35, 9.38], [-0.0, 2.06, 9.43], [-6.21, 8.28, 9.43], [-4.14, 12.42, 11.57], [-6.21, 10.35, 11.51], [2.07, 2.07, 13.56], [0.0, 2.07, 13.56], [-6.21, 8.28, 13.56], [0.0, 0.0, 15.63], [2.07, 2.07, 15.63], [2.07, 2.07, 17.7], [0.0, 2.07, 17.7], [-6.21, 8.28, 17.7], [0.0, 0.0, 19.77], [2.07, 2.07, 19.77], [-6.21, 10.34, 21.84], [-0.01, 2.48, 21.84], [-6.62, 8.29, 21.86], [-4.16, 12.22, 23.82], [2.05, 2.36, 23.92], [1.86, 2.1, 25.99], [-0.07, 1.39, 25.77], [-5.63, 8.38, 25.7], [0.01, 4.15, 7.66], [2.05, 6.19, 7.35], [2.07, 6.21, 9.38], [-0.0, 6.2, 9.43], [2.07, 4.14, 9.43], [0.0, 4.14, 11.57], [2.07, 6.21, 11.51], [2.07, 6.21, 13.56], [0.0, 6.21, 13.56], [2.07, 4.14, 13.56], [0.0, 4.14, 15.63], [2.07, 6.21, 15.63], [2.07, 6.21, 17.7], [0.0, 6.21, 17.7], [2.07, 4.14, 17.7], [0.0, 4.14, 19.77], [2.07, 6.21, 19.77], [2.08, 6.17, 21.82], [0.02, 5.78, 21.67], [2.52, 4.14, 21.74], [0.02, 4.19, 23.73], [1.79, 5.93, 23.92], [-2.09, 2.14, 25.94], [-0.01, 6.42, 26.48], [1.77, 4.13, 26.38], [-4.0, 10.2, 43.07], [-1.22, 9.32, 42.64], [-6.14, 8.14, 42.86], [0.68, 3.68, 42.36], [3.54, 4.58, 41.69], [-0.72, 6.43, 41.96], [-3.55, 7.7, 41.43], [-2.63, 4.25, 40.96], [-5.86, 10.25, 40.53], [-2.49, 10.58, 40.31], [-0.39, 2.62, 39.81], [1.1, 5.26, 39.77], [-1.22, 7.68, 39.21], [-3.83, 6.13, 39.01], [-4.31, 12.21, 38.51], [-4.45, 8.93, 38.23], [-2.17, 4.01, 37.88], [1.22, 3.07, 37.37], [0.05, 5.93, 37.11], [-1.8, 10.03, 37.06], [-2.72, 6.78, 36.3], [-6.77, 8.68, 36.24], [-1.38, 1.5, 36.0], [-4.53, 10.59, 35.48], [-3.79, 4.1, 35.09], [-0.53, 4.25, 34.82], [-2.43, 8.85, 34.28], [-5.05, 7.37, 34.21], [0.83, 1.46, 33.62], [2.34, 4.09, 33.56], [-2.24, 5.98, 33.03], [-2.41, 2.73, 32.75], [-4.27, 10.26, 32.37], [-4.94, 5.06, 31.87], [-6.17, 8.04, 31.65], [0.28, 3.75, 31.48], [3.42, 4.69, 30.76], [-0.57, 6.49, 30.67], [-3.42, 7.77, 30.6], [-2.48, 4.21, 29.97], [-5.88, 10.21, 29.57], [-2.63, 10.56, 29.41], [-0.48, 2.6, 28.69], [1.04, 5.14, 28.46], [-1.17, 7.73, 28.11], [-3.88, 6.11, 28.3], [3.89, 3.91, 27.52], [-4.19, 8.9, 27.39]], "largest_force_eV_per_A": 0.029}, "run_times": ["structure search with the learned potential PET-MAD and D3 (148 atoms): 378 s on 16 vCPUs (AMD EPYC).", "r²SCAN+rVV10 potentials and edges of a bulk crystal in our DFT code (5 atoms): 4 s on 16 vCPUs (AMD EPYC).", "HSE06 band edges of a bulk crystal in our DFT code (5 atoms): 7 s on 16 vCPUs (AMD EPYC).", "r²SCAN+rVV10 relaxation of a slab in our DFT code, 7 runs (48 to 148 atoms): 113 to 2,453 s each on 16 vCPUs (AMD EPYC, Intel Xeon).", "r²SCAN+rVV10 single point of a slab in our DFT code, 3 runs (148 atoms): 317 to 434 s each on 60 vCPUs (AMD EPYC, Intel Xeon).", "r²SCAN+rVV10 single point of a slab in our DFT code, 4 runs (48 to 100 atoms): 120 to 381 s each on 16 vCPUs (Intel Xeon)."]}